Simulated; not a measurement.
{"title": "Diffusion of Cl through Ni₂Al₃, as an interstitial", "series": ["Cl in intermetallic compounds, between the sites", "Light impurities in Ni₂Al₃, between the sites"], "method": "Plane-wave PAW DFT in VASP 6.6.1, in a neutral periodic cell of the ideal crystal, of fixed size, with no spin–orbit coupling. The supercells have no spin, though PBEsol tested the guest's main structures for a moment. The learned potentials PET-MAD-S 1.6 and PET-OMat-S 1.0 proposed structures and shaped the optimiser's steps, and give none of the values. r²SCAN relaxed them with quicker settings: a coarse 2×2×2 k-mesh, a smearing of 0.2 eV, a cutoff of 400 eV, and softer PAW datasets, some with fewer semicore shells. Those also gave the guest's force constants, by central differences with the host held still. Its final energies are single points at 500 eV, with the recommended or harder datasets, on a 5×5×5 mesh in the coarse mesh's density (Harris's energy), extrapolated from a smearing of 0.1 eV to none. For those each structure was given any symmetry that it had within 0.1 Å, and stretched to those datasets' lattice, which was relaxed at 800 eV. r²SCAN+rVV10, PBEsol and RPBE gave single points at those structures on the coarse mesh, stretched to each one's own lattice (for r²SCAN+rVV10 only to first order, by the pressure), and take r²SCAN's correction for the mesh and its force constants. Each relaxed its own gases and elements.", "search": "Between them the potentials found 65 forms and tried 191 paths. r²SCAN's runs on those that could matter numbered 84 for single points, 8 for relaxations and 12 for searches for saddles. Each new saddle that converged was followed down to its ends. Twenty random cases were searched again, harder and from another seed but with the same potentials. They gave no path that was over 0.02 eV (1%) lower. The guest may push out a host atom that stays near, but the crystal has no other defect. In a real film, grain boundaries are often much faster than the lattice.", "definitions": "A migration barrier is the highest saddle of the lowest path found on which the guest can travel without end in those directions, over its lowest form. Directions are on the conventional cell's three axes. The diffusivity is a lone interstitial's, from harmonic transition-state theory for each hop found, summed over the crystal's network of them. It counts only the guest's own vibrations, and leaves out the host's, tunnelling, recrossing, expansion, melting and changes of phase. The theory fails where a barrier is under a few kT, and an error of 0.1 eV is 0.75 decades at 400 °C. The activation energy and D₀ are those of the tangent to ln D against 1/kT. The permeability is the interstitials' steady flux times a film's thickness, with 1 bar of each named gas on one side and no guest on the other. It assumes a dilute solution, surfaces in equilibrium with the gases, and that no compound of the guest forms, so under a reactive gas it's only a coefficient, to be scaled down to the guest's real activity. A relaxation volume is the defect's swelling of the crystal at a fixed shape: the rise in the cell's pressure times its volume, over the bulk modulus for an even scaling of the perfect crystal. A free crystal's can differ much where the crystal is anisotropic or its atoms shift under pressure, and a small one even in sign. The strain energy is roughly what the even swelling would release, and hasn't been taken off.", "known_errors": "We found no sound measurement for this sort of guest and host, so these values are unchecked. In tests, a still finer mesh moved barriers by up to 0.04 eV (3%) in eight cases, harder datasets at 600 eV by up to 0.01 eV (1%) in six, and a self-consistent density by as much in five. The fine mesh's own correction can be 0.2 eV (about 10%), so the path that the coarse one chose may not be quite the lowest. The cell's size wasn't tested. Relaxation volumes come from the coarse mesh, and were up to 12% off for five interstitials, and probably about 20% for copper's vacancy, though one doubtful test gave 50%. A hop that seemed to lie well under the highest had only one single point, which can miss its top.", "doubts": ["Some of these results are doubtful; see the notes after them."], "host": {"name": "Ni₂Al₃", "structure": "Ni₂Al₃ type", "space_group": "P-3m1 (164)", "r²SCAN lattice constants, Å": [4.002, 4.001, 4.866], "r²SCAN bulk modulus, under a uniform stretch with no relaxation, GPa": 145, "supercell": "90 sites, about 12 Å or more from their images", "formation energy, eV per atom": {"r²SCAN": -0.65, "r²SCAN+rVV10": -0.64, "PBEsol": -0.62, "RPBE": -0.6}, "r²SCAN mean Bader charges, e": {"Ni": -2.64, "Al": 1.76}}, "traps": "In r²SCAN, the Al vacancy binds this guest by 2.54 eV. That vacancy isn't a plain one: with the guest a host atom leaves its site. In r²SCAN, the Ni vacancy binds this guest by 1.50 eV. Such traps lower the effective diffusivity, but not the steady permeation by interstitials.", "values": {"migration barrier within the (0 0 1) plane, eV": {"static": {"r²SCAN": 1.11, "r²SCAN+rVV10": 1.1, "PBEsol": 0.87, "RPBE": 0.99}, "with zero-point energies": {"r²SCAN": 1.1, "r²SCAN+rVV10": 1.08, "PBEsol": 0.86, "RPBE": 0.98}}, "migration barrier in all three dimensions, eV": {"static": {"r²SCAN": 3.34, "r²SCAN+rVV10": 3.32, "PBEsol": 3.09, "RPBE": 3.22}, "with zero-point energies": {"r²SCAN": 3.33, "r²SCAN+rVV10": 3.3, "PBEsol": 3.07, "RPBE": 3.21}}, "agreement": "r²SCAN, r²SCAN+rVV10, PBEsol and RPBE put the lowest static barrier from 0.87 to 1.11 eV, a spread of 22% of r²SCAN's value.", "diffusivity in the fastest direction": {"direction, in r²SCAN at 400 °C": "within the (0 0 1) plane", "log₁₀ D, with D in m²/s": {"100 °C": {"r²SCAN": -22.2, "r²SCAN+rVV10": -22.0, "PBEsol": -18.8, "RPBE": -20.5}, "400 °C": {"r²SCAN": -15.5, "r²SCAN+rVV10": -15.3, "PBEsol": -13.6, "RPBE": -14.5}, "800 °C": {"r²SCAN": -12.4, "r²SCAN+rVV10": -12.3, "PBEsol": -11.2, "RPBE": -11.8}}, "activation energy at 400 °C, eV": {"r²SCAN": 1.12, "r²SCAN+rVV10": 1.1, "PBEsol": 0.87, "RPBE": 0.99}, "log₁₀ D₀ at 400 °C, with D₀ in m²/s": {"r²SCAN": -7.1, "r²SCAN+rVV10": -7.1, "PBEsol": -7.1, "RPBE": -7.1}}, "diffusivity in the slowest direction": {"direction, in r²SCAN at 400 °C": "along [0 0 1]", "log₁₀ D, with D in m²/s": {"100 °C": {"r²SCAN": -51.0, "r²SCAN+rVV10": -50.6, "PBEsol": -47.5, "RPBE": -49.3}, "400 °C": {"r²SCAN": -30.9, "r²SCAN+rVV10": -30.7, "PBEsol": -29.0, "RPBE": -30.0}, "800 °C": {"r²SCAN": -21.6, "r²SCAN+rVV10": -21.5, "PBEsol": -20.4, "RPBE": -21.0}}, "activation energy at 400 °C, eV": {"r²SCAN": 3.33, "r²SCAN+rVV10": 3.31, "PBEsol": 3.07, "RPBE": 3.21}, "log₁₀ D₀ at 400 °C, with D₀ in m²/s": {"r²SCAN": -6.0, "r²SCAN+rVV10": -6.0, "PBEsol": -6.0, "RPBE": -6.0}}, "log₁₀ of the permeability in the fastest direction, in atoms m⁻¹ s⁻¹": {"under Cl₂": {"100 °C": {"r²SCAN": -24.6, "r²SCAN+rVV10": -21.8, "PBEsol": -16.9, "RPBE": -23.5}, "400 °C": {"r²SCAN": -5.6, "r²SCAN+rVV10": -4.1, "PBEsol": -1.4, "RPBE": -5.0}, "800 °C": {"r²SCAN": 3.2, "r²SCAN+rVV10": 4.2, "PBEsol": 5.9, "RPBE": 3.6}}, "under HCl and H₂": {"100 °C": {"r²SCAN": -37.9, "r²SCAN+rVV10": -35.0, "PBEsol": -29.7, "RPBE": -35.9}, "400 °C": {"r²SCAN": -13.2, "r²SCAN+rVV10": -11.6, "PBEsol": -8.6, "RPBE": -12.1}, "800 °C": {"r²SCAN": -1.7, "r²SCAN+rVV10": -0.7, "PBEsol": 1.2, "RPBE": -1.0}}}}, "the lowest form, in r²SCAN": {"form": "The guest lies 0.85 Å from the nearest site, which is one of Ni. Site with no atom of its own within 0.7 Å: Ni (0.8 Å from the guest). An atom of Ni (3.2 Å from the guest) lies off the sites, or shares one.", "guest's nearest atoms' distances, Å": {"Al": [2.15, 2.28, 2.68, 2.68]}, "guest's Bader charge, e": -1.16, "guest's Bader volume, Å³": 20.2, "quanta of the guest's vibrations, meV": [15, 30, 39], "relaxation volume, Å³": 15.6, "strain energy of the fixed cell, eV": 0.09, "atoms around the guest (x y z from it, Å)": "Al 0.52 -0.30 -2.07; Al -1.94 1.12 -0.40; Al -1.59 -1.43 1.62; Al 0.44 2.09 1.62; Al 2.61 0.97 -0.33; Al 0.47 -2.74 -0.33; Ni -1.64 0.95 2.19; Al 0.45 -0.26 3.09; Al 2.40 -1.39 1.47; Ni 2.56 -1.48 -1.14; Ni -1.58 0.91 -2.81; Ni 0.43 -2.61 2.13; Ni 2.48 0.93 2.13"}, "the highest saddle for travel within the (0 0 1) plane, in r²SCAN": {"on a hop in which": "an atom of Al moves 1.36 Å and the guest moves 1.24 Å", "form": "The guest lies 2.04 Å from the nearest site, which is one of Al.", "guest's nearest atoms' distances, Å": {"Ni": [2.23], "Al": [2.29, 2.4, 2.4, 2.49]}, "guest's Bader charge, e": -1.2, "guest's Bader volume, Å³": 17.4, "quanta of the guest's vibrations across the path, meV": [24, 30], "relaxation volume, Å³": 15.3, "strain energy of the fixed cell, eV": 0.09, "atoms around the guest (x y z from it, Å)": "Ni 1.52 -0.88 -1.38; Al 1.69 -0.97 1.20; Al -0.73 -2.26 -0.36; Al 1.59 1.76 -0.36; Al -0.53 0.31 -2.41; Al -2.59 -0.88 1.09; Al -0.54 2.68 1.09; Al -0.50 0.29 2.90; Al -2.55 1.47 -0.38; Ni -0.52 -2.08 2.11; Ni 1.55 1.49 2.11; Ni -2.56 -0.90 -1.39; Ni -0.50 2.66 -1.39"}, "path": {"about": "These hops can be repeated without end, with any steps between forms that differ by under 0.35 Å, which are taken to have no barrier and aren't listed. Energies here are r²SCAN's with the quicker settings, which can be 0.1 eV or more off, over form A, which is the lowest. A form with no energy wasn't fully relaxed in DFT, and its shape may be a learned potential's. A is in none of these hops, so the barrier includes their forms' height over it, and reaching them from A may cost more.", "forms": {"A": {"energy, eV": 0.0, "form": "The guest lies 0.85 Å from the nearest site, which is one of Ni. Site with no atom of its own within 0.7 Å: Ni (0.8 Å from the guest). An atom of Ni (3.2 Å from the guest) lies off the sites, or shares one.", "guest's nearest atoms' distances, Å": {"Al": [2.15, 2.28, 2.68, 2.68]}}, "B": {"energy, eV": 0.74, "form": "The guest lies 1.56 Å from the nearest site, which is one of Al. Sites with no atom of their own within 0.7 Å: Al (1.6 Å from the guest), Al (1.6 Å from the guest). An atom of Al (2.2 Å from the guest) lies off the sites, or shares one. An atom of Al (2.2 Å from the guest) lies off the sites, or shares one.", "guest's nearest atoms' distances, Å": {"Al": [2.23, 2.23, 2.87, 2.87], "Ni": [2.26, 2.26]}}, "C": {"energy, eV": 0.83, "form": "The guest lies 1.02 Å from the nearest site, which is one of Al. Site with no atom of its own within 0.7 Å: Al (1.0 Å from the guest). An atom of Al (2.8 Å from the guest) lies off the sites, or shares one.", "guest's nearest atoms' distances, Å": {"Ni": [2.23, 2.24], "Al": [2.25, 2.77, 2.82, 2.9]}}}, "hops": [{"from": "B", "to": "C", "top, eV": null, "note": "No saddle was shown to join these forms. The path is a learned potential's or a straight one, which DFT checked only by single points."}, {"from": "C", "to": "C", "in which": "the guest moves 0.92 Å", "top, eV": 0.87}, {"from": "C", "to": "B", "top, eV": null, "note": "No saddle was shown to join these forms. The path is a learned potential's or a straight one, which DFT checked only by single points."}, {"from": "B", "to": "B", "in which": "an atom of Al moves 1.36 Å and the guest moves 1.24 Å", "top, eV": 1.14}]}, "notes_on_the_results": {"doubts": ["In the lowest interstitial at least one of the host's atoms has left its own site, which may take a high barrier. The values assume that such an atom stays near, though it may go off altogether and leave the guest with a vacancy. By the quicker settings, the guest in the undisturbed crystal lies about 1.2 eV higher, and would have a higher solution energy, a stronger binding to vacancies and perhaps a lower barrier, by up to that much.", "The hop that limits travel in all three dimensions has no final energy, so that barrier is rougher.", "The barrier of a further direction rests on a hop that DFT checked only by single points, as no descent from a saddle confirmed it. No path was found without that hop."]}, "run_times": ["a perfect crystal, relaxed in r²SCAN in VASP, 4 runs (1 to 5 atoms): 50 to 690 s each on 32 vCPUs (AMD EPYC).", "a perfect crystal, relaxed in PBEsol in VASP, 3 runs (1 to 5 atoms): 27 to 239 s each on 32 vCPUs (AMD EPYC, Intel Xeon).", "a perfect crystal, relaxed in RPBE in VASP, 3 runs (1 to 5 atoms): 27 to 380 s each on 32 vCPUs (AMD EPYC).", "a perfect crystal, relaxed in r²SCAN+rVV10 in VASP, 3 runs (1 to 5 atoms): 52 to 560 s each on 32 vCPUs (AMD EPYC, Intel Xeon).", "a reference gas, relaxed in r²SCAN in VASP, with its vibrations, 3 runs (2 atoms): 197 to 272 s each on 16 vCPUs (AMD EPYC).", "a reference gas, relaxed in PBEsol in VASP, with its vibrations, 3 runs (2 atoms): 118 to 195 s each on 16 vCPUs (AMD EPYC).", "a reference gas, relaxed in RPBE in VASP, with its vibrations, 3 runs (2 atoms): 90 to 118 s each on 16 vCPUs (AMD EPYC).", "a reference gas, relaxed in r²SCAN+rVV10 in VASP, with its vibrations, 3 runs (2 atoms): 550 to 918 s each on 16 vCPUs (AMD EPYC).", "single points in r²SCAN and r²SCAN+rVV10 in VASP, with Bader charges by critic2, and r²SCAN's levels on the fine mesh, 5 runs (90 to 91 atoms): 1,713 to 3,938 s each on 32 vCPUs (AMD EPYC, Intel Xeon).", "a PBEsol single point in VASP, on the coarse mesh, 5 runs (90 to 91 atoms): 307 to 541 s each on 16 vCPUs (AMD EPYC, Intel Xeon).", "a RPBE single point in VASP, on the coarse mesh, 5 runs (90 to 91 atoms): 296 to 502 s each on 16 vCPUs (AMD EPYC, Intel Xeon).", "a search for forms and paths with the learned potential PET-MAD-S 1.6, which only proposes structures (91 atoms): 1,413 s on 8 vCPUs (AMD EPYC).", "a search for forms and paths with the learned potential PET-OMat-S 1.0, which only proposes structures (91 atoms): 914 s on 8 vCPUs (AMD EPYC).", "the choice of the next runs, with any further paths from the learned potential PET-MAD-S 1.6, 11 runs: 2 to 118 s each on 4 vCPUs (AMD EPYC, Intel Xeon).", "a r²SCAN single point in VASP, to screen a proposed structure, 84 runs (91 atoms): 319 to 1,115 s each on 16 vCPUs (AMD EPYC, Intel Xeon).", "a r²SCAN relaxation in VASP, with the guest's force constants, 8 runs (91 atoms): 854 to 6,509 s each on 32 vCPUs (AMD EPYC, Intel Xeon).", "a r²SCAN search for a saddle in VASP, with the guest's force constants and a descent to its ends, 11 runs (91 atoms): 1,383 to 8,296 s each on 32 vCPUs (AMD EPYC, Intel Xeon).", "a r²SCAN search for a saddle in VASP, from an elastic band, with the guest's force constants and a descent to its ends (91 atoms): 7,395 s on 32 vCPUs (Intel Xeon).", "PBEsol single points in VASP, with and without spin, 2 runs (91 atoms): 851 to 918 s each on 16 vCPUs (AMD EPYC)."]}